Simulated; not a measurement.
{"subject": "Segregation of Ta to the Σ19 (331)[1-10] symmetric tilt boundary of Cu (fcc)", "series": ["Guests at the Σ19 (331)[1-10] symmetric tilt boundary of Cu (fcc), in which the guest changes", "Ta at the grain boundaries of Cu (fcc), in which the boundary changes", "Ta at the Σ19 (331)[1-10] symmetric tilt boundary of fcc metals, in which the host changes"], "method": "Plane-wave PAW r²SCAN, at a cutoff of 450 eV, with no spin–orbit coupling, zero-point energy or entropy. The periodic cell has 224 sites and one guest for every 1.11 nm² of the boundary, 10.1 Å from its images. Its size is fixed, and its second boundary, whose atoms are held, is 11.7 Å away. The learned potential PET-MAD proposed forms at the boundary from 24 starts. r²SCAN relaxed 7 of those forms, mostly the likeliest to be lowest. The perfect crystal, in a cell of 108 sites, was searched likewise. The starts had the guest both on sites and in holes, and an atom that it replaces goes to the perfect crystal. A guest beside a vacancy wasn't tried, and a large one may lie lower there. Relaxations ran to 0.015 eV/Å, looser than the program's default, on 4 k-points with a Gaussian smearing of 0.25 eV. Each energy is a single point on 24 k-points, at a smearing of 0.15 eV, with a search for lower electronic states, extrapolated to no smearing. In those the program solves a few k-points and interpolates to the rest, which isn't its default, and the search's trials take a coarser mesh. The other cells' meshes are about as dense. The other methods are such single points on r²SCAN's lowest structures, scaled to their own volume of Cu: PBEsol (360 eV, lengths × 0.9964) and RPBE (360 eV, lengths × 1.0269). Neighbours are an element's atoms up to 1.25 times as far as its nearest. A segregation energy is a form's energy less that of the guest's lowest form in the perfect crystal, so a negative one means that the boundary binds it. Whether the guest would dissolve or precipitate isn't tested.", "known_errors": "In our tests on 14 cases in metals, twice the area moved the lowest segregation energy by 0.04 eV on average (6% of the mean size, and at most 0.20 eV), and the change in the work of separation by 0.05 eV on average (5% of the mean size, and at most 0.39 eV). Harder searches on other potentials found a form over 0.05 eV lower, in the bulk or at the boundary, in none of 40 random cases, and on the faces in 1 of 40.", "lab_check": "This sort missed its lab check, of segregation energies in metals. Differences between guests' enthalpies in one metal were off by 0.43 eV, or 139% of their measured size. The median of three of our higher-energy boundaries stood for a polycrystal. Ours is the lowest site's energy at 0 K, while a measurement is made hot, and averages over many sites.", "clean_boundary": {"method": "r²SCAN", "crystal": "fcc", "sigma": 19, "disorientation_deg": 26.53, "energy_J_m2": 0.893, "excess_volume_A": 0.22, "work_of_separation_J_m2": 2.73, "roomiest_hole_radius_A": 2.01, "roomiest_hole_radius_in_the_bulk_A": 1.79, "repeat_in_coincidence_cells": 2, "found_by": "A search of 4,883 trials on interatomic potentials, ranked by the learned PET-MAD, varied the grains' slide, the boundary's number of atoms and its repeat, at the crystal's composition. r²SCAN relaxed the lowest candidates, and this is the lowest of those that ended soundly, or the simplest that ties with it. Another form lies within 3% of its energy."}, "in_the_perfect_crystal": [{"form": "in place of Cu", "r²SCAN": {"site_without_the_guest": {"neighbours": "12 Cu at a mean 2.53 Å", "Voronoi_volume_A3": 11.4}, "guest_to_neighbours_A": {"Cu": [2.59, 2.59, 2.59, 2.59, 2.59, 2.59, 2.59, 2.59, 2.59, 2.59, 2.59, 2.59]}, "guest_Voronoi_volume_A3": 12.3, "largest_move_of_the_host_A": 0.06, "guest_Bader_charge_e": 1.18}}], "at_the_boundary": [{"form": "in place of Cu, 2.3 Å from the plane", "such_places_per_nm2": 7.18, "r²SCAN": {"site_without_the_guest": {"neighbours": "13 Cu at a mean 2.61 Å", "Voronoi_volume_A3": 12.1}, "guest_to_neighbours_A": {"Cu": [2.58, 2.58, 2.64, 2.64, 2.65, 2.65, 2.65, 2.65, 2.67, 2.67, 2.71, 2.74, 2.74]}, "guest_Voronoi_volume_A3": 12.9, "largest_move_of_the_host_A": 0.15, "guest_Bader_charge_e": 1.19, "segregation_energy_eV": -0.52}}, {"form": "in place of Cu, on the plane", "such_places_per_nm2": 7.18, "r²SCAN": {"site_without_the_guest": {"neighbours": "11 Cu at a mean 2.56 Å", "Voronoi_volume_A3": 12.4}, "guest_to_neighbours_A": {"Cu": [2.46, 2.58, 2.58, 2.6, 2.6, 2.61, 2.68, 2.68, 2.77, 2.77, 2.87]}, "guest_Voronoi_volume_A3": 13.8, "largest_move_of_the_host_A": 0.25, "guest_Bader_charge_e": 1.24, "segregation_energy_eV": -0.31}}, {"form": "in place of Cu, 1.7 Å from the plane (the roomiest site)", "such_places_per_nm2": 7.18, "r²SCAN": {"site_without_the_guest": {"neighbours": "10 Cu at a mean 2.51 Å", "Voronoi_volume_A3": 12.4}, "guest_to_neighbours_A": {"Cu": [2.45, 2.56, 2.56, 2.59, 2.6, 2.67, 2.67, 2.72, 2.73, 2.73, 2.87]}, "guest_Voronoi_volume_A3": 13.8, "largest_move_of_the_host_A": 0.29, "guest_Bader_charge_e": 1.22, "segregation_energy_eV": -0.3}}, {"form": "in place of Cu, 3.3 Å from the plane", "such_places_per_nm2": 7.18, "r²SCAN": {"site_without_the_guest": {"neighbours": "12 Cu at a mean 2.54 Å", "Voronoi_volume_A3": 11.6}, "guest_to_neighbours_A": {"Cu": [2.54, 2.58, 2.58, 2.58, 2.58, 2.61, 2.62, 2.62, 2.62, 2.66, 2.66, 2.67]}, "guest_Voronoi_volume_A3": 12.6, "largest_move_of_the_host_A": 0.23, "guest_Bader_charge_e": 1.19, "segregation_energy_eV": -0.1}}, {"form": "in place of Cu, 1.8 Å from the plane", "such_places_per_nm2": 7.18, "r²SCAN": {"site_without_the_guest": {"neighbours": "11 Cu at a mean 2.51 Å", "Voronoi_volume_A3": 11.7}, "guest_to_neighbours_A": {"Cu": [2.53, 2.53, 2.57, 2.57, 2.57, 2.57, 2.6, 2.6, 2.7, 2.7, 2.75]}, "guest_Voronoi_volume_A3": 13.3, "largest_move_of_the_host_A": 0.24, "guest_Bader_charge_e": 1.18, "segregation_energy_eV": -0.07}}, {"form": "in place of Cu, 3.5 Å from the plane", "such_places_per_nm2": 7.18, "r²SCAN": {"site_without_the_guest": {"neighbours": "12 Cu at a mean 2.52 Å", "Voronoi_volume_A3": 11.3}, "guest_to_neighbours_A": {"Cu": [2.54, 2.54, 2.58, 2.58, 2.58, 2.58, 2.58, 2.59, 2.6, 2.6, 2.63, 2.63]}, "guest_Voronoi_volume_A3": 12.2, "largest_move_of_the_host_A": 0.11, "guest_Bader_charge_e": 1.18, "segregation_energy_eV": 0.07}}, {"form": "in place of Cu, 2.7 Å from the plane (the tightest site)", "such_places_per_nm2": 7.18, "r²SCAN": {"site_without_the_guest": {"neighbours": "12 Cu at a mean 2.51 Å", "Voronoi_volume_A3": 11.1}, "guest_to_neighbours_A": {"Cu": [2.54, 2.54, 2.54, 2.54, 2.57, 2.57, 2.57, 2.58, 2.58, 2.58, 2.6, 2.68]}, "guest_Voronoi_volume_A3": 12.1, "largest_move_of_the_host_A": 0.18, "guest_Bader_charge_e": 1.18, "segregation_energy_eV": 0.13}}], "lowest_form": {"segregation_energy_eV": {"r²SCAN": -0.52, "PBEsol": -0.53, "RPBE": -0.41}, "agreement": "The methods agree on the sign. In r²SCAN, PBEsol and RPBE the boundary binds the guest. They span 0.12 eV, or 23% of the largest."}, "cohesion": {"method": "The cell is parted at the weakest cut that was found for the clean boundary (others may be as weak) by 13 Å of vacuum, with a dipole correction, and relaxed. The change in the work of separation is the guest's energy on the faces less that in its lowest form at the boundary (Rice and Wang's measure), so a positive one strengthens it and a negative one embrittles it. This is ideal brittle parting, with no plasticity, and it matters only as far as the guest gathers there. r²SCAN relaxed 3 of the potential's forms on the faces.", "lab_check": "This sort passed its lab check, of the sign of a guest's effect on cohesion in metals. Most of those measurements are loose, and the size of the change is unchecked.", "with_the_guest_in_its_lowest_form_on_or_just_under_either_face": {"form": "in place of Cu, 2.1 Å beneath the outermost plane of a face", "r²SCAN": {"site_without_the_guest": {"neighbours": "12 Cu at a mean 2.53 Å", "Voronoi_volume_A3": 11.4}, "guest_to_neighbours_A": {"Cu": [2.46, 2.58, 2.58, 2.59, 2.59, 2.62, 2.62, 2.62, 2.62, 2.67, 2.67, 2.68]}, "guest_Voronoi_volume_A3": 12.5, "largest_move_of_the_host_A": 0.26, "guest_Bader_charge_e": 1.22, "change_in_work_function_eV": -0.08, "segregation_energy_eV": -0.35}, "change_in_work_of_separation_eV_per_guest": {"r²SCAN": 0.16, "PBEsol": 0.19, "RPBE": 0.12}, "at_this_coverage": {"r²SCAN": {"J_m2": 0.02, "percent_of_the_clean_work": 0.8}}, "agreement": "The methods agree on the sign. In r²SCAN, PBEsol and RPBE it raises the work of separation of the boundary. They span 0.07 eV, or 37% of the largest."}, "with_the_guest_left_where_that_cut_finds_it": "the same form"}, "structure": {"about": "The lowest form at the boundary, relaxed in r²SCAN, in Å, from the guest outwards. The boundary is normal to z.", "cell": [[10.113, 0.0, 0.0], [5.057, 11.021, 0.0], [0.0, 0.0, 23.415]], "atoms": "Ta 0.00 0.00 0.00; Cu 2.58 0.05 0.03; Cu -2.58 0.05 0.03; Cu 1.29 -1.79 1.44; Cu -1.30 -1.79 1.44; Cu -1.29 2.24 0.59; Cu 1.29 -2.07 -1.05; Cu 1.29 2.24 0.59; Cu -1.29 -2.07 -1.05; Cu -1.28 1.45 -1.84; Cu 1.28 1.45 -1.84; Cu 0.00 -0.59 -2.65; Cu -1.27 0.60 2.35; Cu 1.28 0.60 2.35; Cu 0.00 -1.25 3.41; Cu 0.00 -3.62 0.50; Cu 2.53 -0.58 -2.61; Cu -2.53 -0.58 -2.61; Cu 0.00 3.51 -1.18; Cu 3.80 -1.73 1.40; Cu -3.81 -1.73 1.40; Cu 0.00 4.26 1.20; Cu 3.80 -2.02 -1.04; Cu -3.80 -2.02 -1.04; Cu -2.54 -1.25 3.43; Cu 2.54 -1.25 3.43; Cu -3.80 1.44 -1.81; Cu 3.80 1.44 -1.81; Cu 3.80 2.23 0.58; Cu -3.81 2.23 0.58; Cu 2.55 -3.63 0.50; Cu -2.55 -3.62 0.50; Cu 0.00 1.95 4.05; Cu -3.80 0.61 2.34; Cu -2.53 3.52 -1.19; Cu 0.00 -4.02 -2.03; Cu 2.54 3.53 -1.19; Cu 3.80 0.61 2.34; Cu 1.27 0.87 -4.27; Cu -1.27 0.87 -4.27; Cu 1.27 -2.58 -3.57; Cu -1.27 -2.58 -3.57; Cu 0.00 2.92 -3.57; Cu 5.06 0.05 0.00; Cu -2.54 4.29 1.19; Cu 2.54 4.29 1.19; Cu -2.53 1.95 4.06; Cu 2.54 1.95 4.06; Cu 2.54 -4.03 -2.02; Cu -2.54 -4.03 -2.03; Cu -1.26 0.08 5.03; Cu 1.27 0.08 5.03; Cu -1.27 3.86 3.22; Cu 1.28 3.86 3.22; Cu 0.00 -1.14 -5.15; Cu -2.53 2.94 -3.57; Cu 2.54 2.94 -3.57; Cu -1.27 -3.28 4.05; Cu 1.27 -3.28 4.05; Cu 1.26 -4.86 2.27; Cu -1.26 -4.86 2.27; Cu -1.27 -5.47 -0.46; Cu 1.27 -5.47 -0.46; Cu -5.06 -0.57 -2.62; Cu -3.79 0.87 -4.26; Cu 3.79 0.87 -4.26; Cu 3.79 -2.57 -3.56; Cu -3.79 -2.57 -3.56; Cu 2.53 -1.14 -5.13; Cu -2.53 -1.14 -5.13; Cu -1.26 4.98 -2.87; Cu 1.26 4.98 -2.87; Cu 0.00 -1.95 5.79; Cu -5.06 -1.26 3.42; Cu -5.06 -3.62 0.51; Cu 5.06 3.53 -1.19; Cu -3.79 0.08 5.03; Cu 3.80 0.08 5.03; Cu 3.80 3.86 3.22; Cu 0.00 2.34 -5.93; Cu 0.00 -4.58 -4.51; Cu -3.79 -3.28 4.04; Cu -3.80 -4.87 2.27; Cu -2.52 -1.95 5.79; Cu 2.53 -1.95 5.79; Cu -3.80 -5.49 -0.45; Cu 5.06 4.28 1.19; Cu -5.06 -4.01 -2.00; Cu -1.26 3.52 5.63; Cu 1.27 3.52 5.63; Cu 0.00 1.53 6.59; Cu 5.06 1.95 4.05; Cu 1.27 0.32 -6.70; Cu -1.26 0.32 -6.70; Cu 5.06 2.93 -3.56; Cu -2.53 2.34 -5.93; Cu 2.53 2.34 -5.93; Cu 3.79 4.99 -2.87; Cu 2.53 -4.58 -4.51; Cu -2.53 -4.58 -4.51; Cu -1.27 -3.13 -6.08; Cu 1.27 -3.13 -6.08; Cu -1.26 4.43 -5.30; Cu 1.27 4.43 -5.30; Cu 0.00 -5.43 4.61; Cu -2.53 1.53 6.59; Cu 2.53 1.53 6.59; Cu -5.06 -1.13 -5.13; Cu -2.52 -5.43 4.62; Cu 2.53 -5.43 4.62; Cu -1.26 -0.49 7.45; Cu 1.27 -0.49 7.45; Cu 3.80 3.52 5.64; Cu -1.26 -4.05 6.42; Cu 1.27 -4.05 6.42; Cu -3.79 0.32 -6.70; Cu 3.80 0.32 -6.69; Cu 0.00 -1.55 -7.65; Cu -3.79 -3.13 -6.08; Cu 3.80 4.43 -5.31; Cu -5.05 -1.96 5.79; Cu 6.32 3.86 3.22; Cu 5.06 2.34 -5.93; Cu -5.06 -4.57 -4.50; Cu -6.32 -3.28 4.04; Cu -2.53 -1.55 -7.65; Cu 2.53 -1.55 -7.65; Cu -6.32 -4.87 2.27; Cu -3.79 -0.49 7.45; Cu 3.79 -0.49 7.45; Cu -6.32 -5.49 -0.45; Cu 5.06 1.53 6.59; Cu 0.00 1.65 -8.31; Cu -3.79 -4.05 6.42; Cu 0.00 -2.55 8.16; Cu 6.32 4.99 -2.87; Cu -1.26 3.68 -7.68; Cu 1.27 3.68 -7.68; Cu -5.05 -5.43 4.61; Cu 0.00 4.96 7.21; Cu -1.26 2.96 8.15; Cu 1.27 2.96 8.15; Cu 0.00 -5.19 -7.11; Cu -2.53 1.65 -8.31; Cu 2.53 1.65 -8.31; Cu -2.53 -2.56 8.15; Cu 2.53 -2.56 8.15; Cu -2.53 4.96 7.21; Cu 2.53 4.96 7.22; Cu 0.00 0.95 9.09; Cu -2.53 -5.20 -7.11; Cu 2.53 -5.20 -7.10; Cu 6.32 3.52 5.64; Cu -1.26 -3.46 -8.49; Cu 1.27 -3.46 -8.49; Cu -5.05 -1.55 -7.65; Cu -6.32 -3.13 -6.08; Cu 3.80 3.68 -7.68; Cu 6.32 4.43 -5.31; Cu -1.26 -0.24 -9.37; Cu 1.27 -0.24 -9.37; Cu 3.80 2.96 8.15; Cu -2.53 0.95 9.09; Cu 2.53 0.95 9.09; Cu 5.06 1.65 -8.31; Cu -6.32 -4.05 6.42; Cu -3.79 -3.46 -8.49; Cu -5.05 -2.56 8.16; Cu -1.26 -1.06 9.89; Cu 1.27 -1.06 9.89; Cu -1.26 -4.62 8.86; Cu 1.27 -4.62 8.86; Cu -3.79 -0.24 -9.37; Cu 3.80 -0.24 -9.37; Cu 5.06 4.96 7.22; Cu -5.05 -5.20 -7.10; Cu 5.06 0.95 9.09; Cu 6.32 3.68 -7.68; Cu -1.26 2.05 -10.34; Cu 1.27 2.05 -10.34; Cu -3.79 -1.07 9.89; Cu 3.79 -1.07 9.89; Cu 0.00 4.39 9.72; Cu -3.79 -4.62 8.86; Cu 6.32 2.96 8.15; Cu -1.26 5.27 -9.45; Cu 1.27 5.27 -9.45; Cu -2.53 4.39 9.72; Cu 2.53 4.39 9.72; Cu 0.00 -3.16 10.52; Cu -1.26 2.39 10.67; Cu 1.27 2.39 10.67; Cu -6.32 -3.46 -8.49; Cu -3.79 2.05 -10.34; Cu 3.80 2.05 -10.34; Cu 0.00 -3.86 -10.52; Cu -2.53 -3.16 10.52; Cu 2.53 -3.16 10.52; Cu -1.26 -1.83 -11.15; Cu 1.27 -1.83 -11.15; Cu 3.80 5.27 -9.45; Cu -2.53 -3.86 -10.52; Cu 2.53 -3.86 -10.52; Cu -3.79 2.39 10.67; Cu 3.79 2.39 10.67; Cu 0.00 0.32 11.69; Cu 5.06 4.38 9.72; Cu -6.32 -4.62 8.86; Cu 0.00 3.96 -11.18; Cu -3.79 -1.83 -11.15; Cu 3.80 -1.83 -11.15; Cu -2.53 0.32 11.69; Cu 2.53 0.32 11.69; Cu -5.05 -3.16 10.52; Cu -2.53 3.96 -11.18; Cu 2.53 3.96 -11.18; Cu -5.05 -3.86 -10.52; Cu 1.27 -5.18 11.29; Cu -1.26 -5.18 11.29; Cu 6.32 5.27 -9.45; Cu 5.06 0.32 11.69; Cu 5.06 3.96 -11.18; Cu -3.79 -5.18 11.29; Cu -6.32 -5.18 11.29"}, "run_times": ["relaxations with the learned potential PET-MAD, which propose the guest's sites, 3 runs (108 to 224 atoms): 130 to 335 s each on 16 vCPUs (AMD EPYC, Intel Xeon).", "r²SCAN relaxation, 4 runs (108 to 109 atoms): 95 to 391 s each on 8 vCPUs (AMD EPYC).", "r²SCAN single point, with a search for lower electronic states, in the DFT code, 2 runs (108 atoms): 354 to 634 s each on 16 vCPUs (AMD EPYC).", "PBEsol stresses of the perfect crystal, for its lattice, in the DFT code (1 atoms): 4 s on 16 vCPUs (AMD EPYC).", "PBEsol single point, with a search for lower electronic states, in the DFT code, 2 runs (108 atoms): 319 to 618 s each on 8 vCPUs (AMD EPYC).", "RPBE stresses of the perfect crystal, for its lattice, in the DFT code (1 atoms): 5 s on 16 vCPUs (AMD EPYC).", "RPBE single point, with a search for lower electronic states, in the DFT code, 2 runs (108 atoms): 466 to 627 s each on 8 vCPUs (AMD EPYC).", "r²SCAN relaxation, 3 runs (224 atoms): 172 to 370 s each on 16 vCPUs (AMD EPYC, Intel Xeon).", "r²SCAN relaxation, 7 runs (224 atoms): 228 to 860 s each on 32 vCPUs (AMD EPYC, Intel Xeon).", "r²SCAN single point, with a search for lower electronic states, in the DFT code (224 atoms): 1,087 s on 32 vCPUs (AMD EPYC).", "r²SCAN single point, with a search for lower electronic states, in the DFT code, 8 runs (224 atoms): 49 to 88 s each on one H100.", "PBEsol single point, with a search for lower electronic states, in the DFT code, 2 runs (224 atoms): 43 to 47 s each on one H100.", "PBEsol single point, with a search for lower electronic states, in the DFT code, 2 runs (224 atoms): 33 to 48 s each on one H200.", "RPBE single point, with a search for lower electronic states, in the DFT code, 2 runs (224 atoms): 42 to 50 s each on one H100.", "RPBE single point, with a search for lower electronic states, in the DFT code, 2 runs (224 atoms): 34 to 49 s each on one H200.", "r²SCAN relaxation, 4 runs (224 atoms): 17 to 32 s each on one H100.", "r²SCAN single point, with a search for lower electronic states, in the DFT code (224 atoms): 93 s on one H200."]}